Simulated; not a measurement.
{"formula": "FrAsH", "space_group": "C2/m", "property": "orbital make-up of the electronic states", "method": {"name": "r²SCAN+rVV10, with Löwdin's projections of the states", "program": "our DFT code", "known_error": "In our tests on 61 crystals, our DFT code and VASP agreed within 0.05 eV on a centre and 1 point on a share nine times in ten, but another choice of orbitals often changes a share by 10 to 60% of itself, and typically moves a centre by 0.1 eV, or by 0.3 for an early metal's d and 0.7 for a metal's p."}, "notes": ["Our DFT code projects the states on free atoms' orbitals, made orthogonal by Löwdin's method, and our own script averages over energy, so counts and shares are approximate.", "A shell's centre is the mean energy of the middle 80% of its filled states, over all its element's atoms, and its marks are the means around their 10% and 90% points. Its count includes its share of the bonds, so a formally empty shell has one too.", "Energies are from the valence-band top, and states are counted down to −12 eV, or −17 for As 4s and As 4p. A shell may have gaps between its marks, so its centre is a mean and needn't be a level. Weight in a distant band can pull a mark far out, and the centre too.", "The shares of the highest filled and the lowest empty state are means over any states that are degenerate with them. Those within 0.3 eV can differ, since a flatter band nearby can outweigh that state.", "The values leave out spin–orbit coupling.", "The remaining notes are on the crystal's structure and ground state.", "Nearly all the compounds of Fr from which the hull is built are copies of like elements' compounds, so a missing competing phase is likelier than usual."], "caution": "Some of these results are doubtful; see the notes after them.", "values": {"filled_shells": {"As 4s": {"electrons_per_atom": 1.7, "centre_eV": -10.73, "lower_mark_eV": -12.8, "upper_mark_eV": -4.4}, "As 4p": {"electrons_per_atom": 3.9, "centre_eV": -2.88, "lower_mark_eV": -6.5, "upper_mark_eV": -0.6}, "H 1s": {"electrons_per_atom": 0.9, "centre_eV": -5.98, "lower_mark_eV": -10.7, "upper_mark_eV": -4.3}}, "shares_within_0.3_eV_of_the_valence_band_top_percent": {"As 4p": 93, "the rest": 7}, "shares_within_0.3_eV_of_the_conduction_band_bottom_percent": {"As 4p": 32, "As 4s": 11, "H 1s": 8, "the rest": 49}, "shares_of_the_highest_filled_state_percent": {"As 4p": 97, "the rest": 3}, "shares_of_the_lowest_empty_state_percent": {"As 4p": 26, "As 4s": 17, "H 1s": 1, "the rest": 56}}, "structure": {"cell": {"a": 12.036, "b": 5.817, "c": 5.01, "beta": 84.49}, "sites": [["Fr", "4i", 0.1363, 0, 0.1885], ["As", "4i", 0.4258, 0, 0.3436], ["H", "4i", 0.3334, 0, 0.58]], "relaxed_in": "r²SCAN+rVV10", "starting_structure": "a guess, made by putting other elements into another crystal's structure, with its cell estimated from like compounds, by learned potentials and a fit to DFT's volumes"}, "ground_state": {"method": "r²SCAN+rVV10", "program": "our DFT code", "energy_above_hull_meV_per_atom": 0, "magnetic_order": "none"}, "notes_on_the_results": {"notes": ["The rest of the states lies in shells that aren't named, such as most elements' outer s, or in no orbital, as between the atoms. At the conduction-band bottom it is so large that the named shells are a poor description. Most metals' empty p shells aren't projected on, so their neighbours' counts and shares take in part of that weight.", "The remaining notes are on the crystal's structure and ground state.", "At its size, the gap in r²SCAN+rVV10 is typically 20 to 40% too narrow, by our tests, and can be under half the real one."]}, "run_times": {"this_property": ["Our DFT code, r²SCAN+rVV10 single point with density of states (6 atoms, 6×6×6 k-mesh, 11×11×11 k-mesh for the density of states): 33 s on 16 vCPUs (Intel Xeon)."]}}